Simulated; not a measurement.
{"title": "Ordered monolayers of R–COOH (R = ethyl) on bare TiN(100)", "method": "Plane-wave PAW DFT in VASP 6.6.1, at 0 K with no vibrations. rev-vdW-DF2 relaxed the structures, and r²SCAN+rVV10, optB88-vdW and BEEF-vdW are single points on those. The three vdW-DFs use VASP's recommended PAW datasets at 500 eV, and r²SCAN+rVV10 harder ones at 600 eV. The single points have real-space projectors, a dipole correction and on a metal a finer mesh of k-points than the relaxations. Smearing is Gaussian, of 0.15 eV on a metal and otherwise 0.03, and energies are extrapolated to none. At each density, rigid molecules with extended chains were packed from random starts, the learned potential PET-MAD-S with D3 relaxed and varied the best of those, and DFT relaxed the lowest few. The free molecule is the lowest of up to four conformers, with its chain extended.", "known_errors": "This kind of calculation missed our marks against measured monolayers, each of which was compared at its measured density, or else at the one with the lowest energy per molecule. For 33 layers the change of work function was off by 0.5 to 0.6 eV (69 to 87%, by the functional), mostly too negative, which is about as poor as guessing one value. Only 8 of those were measured from a clean face, and there rev-vdW-DF2 was off by 0.4 eV (56%). The tilts of 22 were off by 23° (109%), mostly too large. The thicknesses of 13 were off by 18%, and the densities of 18 by 19%, both mostly too small. The energies are unchecked. A second, harder search of 55 random layers found a packing over 0.1 eV lower for 3 of them, by up to 0.3 eV (16%). It moved their changes of work function, which depend strongly on the packing, by about 0.14 eV (12%) on average, and by up to 1.6 eV. Finer k-points moved 16 layers' energies by at most 0.02 eV (0.3% on average). The layer is a perfect crystal with at most three molecules in its cell, on a flat face. So small a cell can space the heads unevenly, which overstates a layer's crowding. A real layer has disordered chains, domains and pinholes, and may rebuild the face, as thiolates do on Cu, Ag and Au by binding adatoms. The search started from the stated form of the head, with acidic protons free to move, so another form may be lower. No barrier to forming the layer, or to its falling apart, was calculated. The energies leave out the entropy that a gas loses on binding, and any solvent, so they don't by themselves say which density forms. ", "face": {"name": "bare TiN(100)", "made": "The slab was cut from the bulk crystal, with 4 atomic layers. The lowest 2 are held at the bulk's places. It keeps the lattice constants of r²SCAN+rVV10, and was relaxed again in each layer's own cell."}, "molecule": {"formula": "C₃H₆O₂", "smiles": "OC(=O)CC", "R": "ethyl"}, "equation": "R–COOH → RCOO* + ½ H₂", "notation": "* marks what is on the face, and a negative energy is downhill from the clean face and the gas. A tilt is from the face's normal, and the thickness runs from the clean face's highest atom to each molecule's highest, both other than H, and is averaged over the cell's molecules. The change of work function is that of the vacuum level over the face, against that under the slab.", "layers": [{"molecules_per_nm²": 4.48, "area_per_molecule_Å²": 22.3, "molecules_in_the_cell": 2, "k_points": "4×10", "energy_of_the_equation_per_molecule_eV": {"rev-vdW-DF2": -2.39, "r²SCAN+rVV10": -2.65, "optB88-vdW": -2.63, "BEEF-vdW": -2.17}, "energy_per_area_in_rev-vdW-DF2_eV_per_nm²": -10.7, "change_of_work_function_eV": {"rev-vdW-DF2": 0.11, "r²SCAN+rVV10": 0.22, "optB88-vdW": 0.15, "BEEF-vdW": 0.26}, "work_function_of_the_clean_slab_eV": {"rev-vdW-DF2": 3.18, "r²SCAN+rVV10": 2.79, "optB88-vdW": 3.19, "BEEF-vdW": 3.14}, "thickness_Å": 4.8, "each_molecule's_bonds_to_the_face_Å": ["O–Ti 2.07, O–Ti 2.07", "O–Ti 2.07, O–Ti 2.07"], "packings_relaxed_with_the_potential": 80, "DFT's_other_packings_above_it_eV_per_molecule": [0.01, 0.01]}, {"molecules_per_nm²": 3.74, "area_per_molecule_Å²": 26.8, "molecules_in_the_cell": 1, "k_points": "7×10", "energy_of_the_equation_per_molecule_eV": {"rev-vdW-DF2": -2.37, "r²SCAN+rVV10": -2.62, "optB88-vdW": -2.6, "BEEF-vdW": -2.16}, "energy_per_area_in_rev-vdW-DF2_eV_per_nm²": -8.8, "change_of_work_function_eV": {"rev-vdW-DF2": 0.07, "r²SCAN+rVV10": 0.18, "optB88-vdW": 0.12, "BEEF-vdW": 0.22}, "work_function_of_the_clean_slab_eV": {"rev-vdW-DF2": 3.2, "r²SCAN+rVV10": 2.8, "optB88-vdW": 3.2, "BEEF-vdW": 3.15}, "thickness_Å": 4.5, "each_molecule's_bonds_to_the_face_Å": ["O–Ti 2.08, O–Ti 2.08"], "packings_relaxed_with_the_potential": 61, "DFT's_other_packings_above_it_eV_per_molecule": [0.01, 0.01]}, {"molecules_per_nm²": 3.2, "area_per_molecule_Å²": 31.2, "molecules_in_the_cell": 2, "k_points": "5×6", "energy_of_the_equation_per_molecule_eV": {"rev-vdW-DF2": -2.35, "r²SCAN+rVV10": -2.61, "optB88-vdW": -2.57, "BEEF-vdW": -2.15}, "energy_per_area_in_rev-vdW-DF2_eV_per_nm²": -7.5, "change_of_work_function_eV": {"rev-vdW-DF2": 0.04, "r²SCAN+rVV10": 0.14, "optB88-vdW": 0.08, "BEEF-vdW": 0.18}, "work_function_of_the_clean_slab_eV": {"rev-vdW-DF2": 3.18, "r²SCAN+rVV10": 2.79, "optB88-vdW": 3.19, "BEEF-vdW": 3.14}, "thickness_Å": 4.5, "each_molecule's_bonds_to_the_face_Å": ["O–Ti 2.07, O–Ti 2.08", "O–Ti 2.08, O–Ti 2.09"], "packings_relaxed_with_the_potential": 75, "DFT's_other_packings_above_it_eV_per_molecule": [0.02, 0.02]}], "between_the_densities": {"molecules_per_nm²_with_the_lowest_energy_per_molecule": {"rev-vdW-DF2": 4.48, "r²SCAN+rVV10": 4.48, "optB88-vdW": 4.48, "BEEF-vdW": 4.48}, "one_density_is_within_0.05_eV_of_the_lowest_in_every_method": true, "energy_of_each_added_molecule_eV": {"from 3.20 to 3.74 per nm²": {"rev-vdW-DF2": -2.5, "r²SCAN+rVV10": -2.7, "optB88-vdW": -2.8, "BEEF-vdW": -2.2}, "from 3.74 to 4.48 per nm²": {"rev-vdW-DF2": -2.5, "r²SCAN+rVV10": -2.8, "optB88-vdW": -2.8, "BEEF-vdW": -2.2}}, "note": "An added molecule's energy is a small difference between two layers, which magnifies their errors several times."}, "structure_of_one_layer": {"molecules_per_nm²": 4.48, "cell_Å": [[-0.0, 10.77, 0.0], [-4.142, -0.828, 0.0], [0.0, 0.0, 30.0]], "atoms_Å": ["Ti -0.41 2.07 1.00 held", "N -2.49 1.66 1.00 held", "Ti -2.49 1.66 3.11 held", "N -0.41 2.07 3.11 held", "Ti -0.41 2.07 5.23", "N -2.48 1.65 5.26", "Ti -2.47 1.67 7.37", "N -2.93 3.74 7.31", "Ti -2.90 3.73 1.00 held", "N -0.83 4.14 1.00 held", "Ti -0.83 4.14 3.11 held", "N -2.90 3.73 3.11 held", "Ti -2.90 3.71 5.22", "N -0.83 4.14 5.26", "Ti -0.84 4.14 7.37", "N -1.26 6.21 7.38", "Ti -3.73 7.87 1.00 held", "N -1.66 8.28 1.00 held", "Ti -1.66 8.28 3.11 held", "N -3.73 7.87 3.11 held", "Ti -3.74 7.89 5.22", "N -1.66 8.29 5.26", "Ti -1.67 8.28 7.37", "N -2.04 -0.40 7.31", "Ti -2.07 -0.41 1.00 held", "N 0.00 0.00 1.00 held", "Ti 0.00 0.00 3.11 held", "N -2.07 -0.41 3.11 held", "Ti -2.06 -0.41 5.23", "N 0.01 0.00 5.26", "Ti 0.02 -0.01 7.37", "N -0.38 2.07 7.31", "Ti -1.24 6.21 1.00 held", "N -3.31 5.80 1.00 held", "Ti -3.31 5.80 3.11 held", "N -1.24 6.21 3.11 held", "Ti -1.25 6.21 5.24", "N -3.32 5.80 5.24", "Ti -3.33 5.80 7.23", "N -3.75 7.85 7.31", "O -1.96 8.48 9.41", "C -2.83 9.20 10.00", "O -3.81 9.80 9.42", "C -2.68 9.41 11.49", "C -1.90 8.31 12.20", "H -3.69 9.54 11.92", "H -2.17 10.38 11.59", "H -1.76 8.55 13.26", "H -2.42 7.34 12.13", "H -0.91 8.18 11.74", "O -2.23 1.92 9.42", "C -1.57 2.85 10.00", "O -1.03 3.85 9.41", "C -1.36 2.72 11.49", "C -1.07 4.04 12.20", "H -0.52 2.02 11.60", "H -2.25 2.21 11.92", "H -0.86 3.88 13.27", "H -0.20 4.54 11.75", "H -1.92 4.73 12.12"]}, "run_times": ["rev-vdW-DF2 relaxation of a molecule in VASP, with the learned potential PET-MAD-S choosing the steps, 2 runs (11 atoms): 170 to 171 s each on 32 vCPUs (AMD EPYC, Intel Xeon).", "single points of a molecule in VASP, in rev-vdW-DF2, optB88-vdW, BEEF-vdW (11 atoms): 216 s on 32 vCPUs (AMD EPYC).", "single points of a molecule in VASP, in r²SCAN+rVV10 (11 atoms): 245 s on 32 vCPUs (AMD EPYC).", "rev-vdW-DF2 relaxation of a molecule in VASP, with the learned potential PET-MAD-S choosing the steps (2 atoms): 160 s on 8 vCPUs (AMD EPYC).", "single points of a molecule in VASP, in rev-vdW-DF2, optB88-vdW, BEEF-vdW (2 atoms): 206 s on 8 vCPUs (AMD EPYC).", "single points of a molecule in VASP, in r²SCAN+rVV10 (2 atoms): 183 s on 8 vCPUs (AMD EPYC).", "search over packings with the learned potential PET-MAD-S and D3, 2 runs (60 to 76 atoms): 465 to 519 s each on 32 vCPUs (AMD EPYC).", "rev-vdW-DF2 relaxation in VASP, with the learned potential PET-MAD-S choosing the steps, 8 runs (56 to 76 atoms): 988 to 3,107 s each on 32 vCPUs (AMD EPYC, Intel Xeon).", "rev-vdW-DF2 relaxation in VASP, with the learned potential PET-MAD-S choosing the steps, 8 runs (24 to 40 atoms): 766 to 2,235 s each on 16 vCPUs (AMD EPYC).", "single points in VASP, in rev-vdW-DF2, optB88-vdW, BEEF-vdW, 4 runs (56 to 76 atoms): 2,088 to 4,359 s each on 32 vCPUs (AMD EPYC).", "single points in VASP, in rev-vdW-DF2, optB88-vdW, BEEF-vdW, 4 runs (24 to 40 atoms): 1,442 to 3,334 s each on 16 vCPUs (AMD EPYC, Intel Xeon).", "single points in VASP, in r²SCAN+rVV10, 6 runs (24 to 76 atoms): 1,775 to 10,118 s each on 32 vCPUs (AMD EPYC, Intel Xeon).", "single points in VASP, in rev-vdW-DF2, with spin, 2 runs (60 to 76 atoms): 1,315 to 3,211 s each on 32 vCPUs (AMD EPYC).", "search over packings with the learned potential PET-MAD-S and D3 (34 atoms): 143 s on 16 vCPUs (Intel Xeon).", "single points in VASP, in rev-vdW-DF2, with spin (34 atoms): 868 s on 16 vCPUs (AMD EPYC)."]}